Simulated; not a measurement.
{"property": "nucleation of a metal on a surface: a small cluster, flat against heaped", "metal": "Al", "atoms": 6, "substrate": "Ru(0001), with a full layer of H in fcc hollows", "series": ["Al clusters on Ru(0001), with a full layer of H in fcc hollows, by the number of atoms", "Clusters of 6 atoms on Ru(0001), with a full layer of H in fcc hollows, by the metal", "Clusters of 6 Al atoms, by the substrate"], "slab": "The slab was cut from the bulk crystal, with 4 atomic layers. The lowest 2 are held at the bulk's places. Its cell has 80 atoms.", "method": "Plane-wave PAW DFT, with a dipole correction, a 3×3 k-mesh and 0.15 eV of Gaussian smearing, from which the energies are extrapolated to none. r²SCAN+rVV10 (cutoff 510 eV) chose the structures. RPBE (510 eV) and PBEsol (510 eV) relaxed those again wherever they give a value, with no wider search. All are on r²SCAN+rVV10's lattice. In the DFT code each final energy had a search for lower electronic states with collinear spins, which doesn't try every magnetic order. There is no spin–orbit, zero-point or thermal term, and no vibrations were calculated. The free atom is in each method's lowest state, which needn't be the real atom's.", "search": "The learned potentials PET-MAD-S v1.6.0 and PET-OMat-S v1.0.0 (with D3) and a third one relaxed 490 random, grown and altered starts, and any that split or came within 4.3 Å of its periodic image was dropped. r²SCAN+rVV10 at 450 eV on a 2×2 k-mesh shifted off Γ began to relax 24 of their low structures, and went on with 9, of which 4 had the full settings. A potential also chose some of the relaxations' steps, but every structure here ends on DFT's own forces (at most 0.06 eV/Å, or 0.08 in the other relaxed methods).", "definitions": "A cluster is heaped if an atom sits on top of others, or stands over 1.2 Å above one and clearly further from the slab, so an upright one counts. Any other is called flat, and can be tilted, puckered or even three-dimensional. Either may be a saddle. One under which a bond of the slab has parted counts apart, as reacted. Reactions, alloying and defects weren't searched for. But for their difference, the energies are of the lower of flat and heaped, and a positive binding is a gain.", "known_errors": "This method missed our own marks against measurements. In r²SCAN+rVV10, dimers' binding on metals had a median error of 47% (0.09 eV; always guessing the measured median gives 34%), too strong in 6 of 14, with the right sign in 10 of 11 changes over 0.1 eV. Lone atoms' binding, nearly all on metals, had a median error of 26% (0.53 eV; always guessing the measured median gives 15%), too strong in 21 of 26, with the right sign in 48 of 62 changes over 0.1 eV. Whether the flat cluster of six is the lower gave the observed wetting in 50 of 59 pairs, and wrongly said 'wets' in 9 and 'does not wet' in 0, while guessing that metals alone are wetted gets 50. No nitride, silica or passivated face was among these. A search of twice the effort from another seed, on 25 random pairs of this sort, ended over 0.1 eV lower for 8 of 129 structures and as much higher for 1 (by at most 1.2 eV, or 11% of that one's binding against free atoms). It found 6 forms that the first hadn't, and missed 3. With a denser mesh (and a metal one layer thicker) or a wider sheet, the binding per atom of 12 clusters of four against free atoms moved by at most 0.09 eV (2%). Heaped less flat moved by at most 0.11 eV (10% of its mean size), but for one case whose new search missed the lowest heap, by 2.0 eV.", "doubts": ["Some of these results are doubtful; see the notes after them."], "energies_eV": {"heaped less flat, for the whole cluster (positive if flat is lower)": {"r²SCAN+rVV10": 0.44, "RPBE": 0.0, "PBEsol": 0.67}, "binding per atom, against lone adatoms": {"r²SCAN+rVV10": 0.56, "RPBE": 0.52, "PBEsol": 0.58}, "binding of the last atom, against a lone adatom": {"r²SCAN+rVV10": 0.79, "RPBE": 0.67, "PBEsol": 0.76}, "energy per atom over the bulk metal": {"r²SCAN+rVV10": 0.17, "RPBE": 0.3, "PBEsol": 0.13}, "binding per atom, against free atoms": {"r²SCAN+rVV10": 3.57, "RPBE": 2.86, "PBEsol": 3.68}, "binding against two clusters, of 4 and 2 atoms": {"r²SCAN+rVV10": 0.65, "RPBE": 0.56}, "binding against two clusters, of 3 and 3 atoms": {"r²SCAN+rVV10": 0.45, "RPBE": 0.4, "PBEsol": 0.5}}, "agreement_on_the_sign": {"heaped less flat, for the whole cluster (positive if flat is lower)": "too close to tell, as a value is within 0.05 eV of zero", "binding per atom, against lone adatoms": "all 3 methods agree"}, "reacted_over_the_lowest_intact_in_r²SCAN+rVV10_eV": -0.91, "structures_in_r²SCAN+rVV10": {"surface_cell_ang": [[10.79, 0.0], [-5.39, 9.34]], "flat": {"shape": "planar", "raised_atoms": 0, "distances_between_neighbours_ang": [2.63, 2.65, 2.65, 2.66, 2.68, 2.73, 2.76, 2.84, 2.87], "each_atom's_nearest_in_the_slab_ang": ["H 2.00, H 2.08, Ru 2.60, Ru 2.70, Ru 2.71", "H 2.17, H 2.19, H 2.21, Ru 2.52, Ru 2.69, Ru 2.76", "H 2.02, H 2.25, Ru 2.55, Ru 2.63, Ru 2.63", "H 2.00, H 2.02, Ru 2.56, Ru 2.58, Ru 2.58", "H 2.00, H 2.11, H 2.18, Ru 2.54, Ru 2.57, Ru 2.61", "H 2.04, H 2.11, H 2.31, Ru 2.50, Ru 2.64, Ru 2.76"], "heights_over_the_clean_slab's_highest_atom_but_H_ang": [2.18, 2.19, 2.17, 2.13, 2.09, 2.16], "largest_move_of_a_slab_atom_but_H_ang": 0.19, "atoms'_Hirshfeld_moments_muB": [0.0, 0.0, 0.0, 0.0, 0.0, 0.0], "moment_of_the_cell_muB": 0.0, "work_function_eV": 4.37, "binding_within_the_cluster_lifted_off_and_frozen_eV": 11.17, "binding_of_that_frozen_cluster_to_the_slab_eV": 10.27, "distance_to_its_periodic_image_ang": 4.7, "atoms_from_its_middle_ang": ["Al -1.39 0.03 0.03", "Al 1.45 -0.07 0.03", "Al 0.04 -2.33 0.01", "Al -2.61 -2.30 -0.02", "Al 2.62 2.33 -0.06", "Al -0.11 2.34 0.01"], "nearest_slab_atoms_ang": ["H -2.62 -4.00 -1.06", "H 4.14 3.17 -1.08", "H -2.84 0.86 -1.08", "H 0.07 -4.03 -1.07", "H -4.24 -1.60 -1.00", "H -0.01 0.79 -1.32", "H 1.41 3.86 -0.85", "H -1.37 3.79 -0.86", "H 3.38 0.45 -0.85", "H 2.09 -1.98 -0.87", "Ru -0.03 3.88 -1.96", "Ru 2.69 -0.78 -2.04", "Ru 2.69 3.86 -2.08", "Ru 1.35 -3.11 -2.03", "Ru -1.33 -3.15 -2.07", "Ru 4.04 1.54 -2.07", "Ru -2.74 -0.73 -2.06", "Ru -4.06 -3.07 -2.01", "Ru 1.36 1.55 -2.20", "Ru 0.02 -0.80 -2.13", "Ru -1.42 1.60 -2.17", "H 4.08 -1.54 -1.14", "H 2.61 -3.97 -1.11", "H 0.02 5.48 -1.05", "H 5.43 0.84 -1.12", "H -1.40 -1.58 -3.06"]}, "heaped": {"shape": "three-dimensional", "raised_atoms": 2, "distances_between_neighbours_ang": [2.44, 2.5, 2.5, 2.73, 2.74, 2.75, 2.82, 2.84, 2.85, 2.85, 2.87, 2.9], "each_atom's_nearest_in_the_slab_ang": ["H 2.01, H 2.06, H 2.30, Ru 2.49, Ru 2.64, Ru 2.75", "H 2.03, H 2.04, Ru 2.51, Ru 2.61, Ru 2.74", "H 1.91, H 2.16, H 2.17, Ru 2.50, Ru 2.51, Ru 2.59", "H 3.60", "H 1.98, H 2.00, H 2.11, Ru 2.43, Ru 2.59, Ru 2.74", "H 3.47"], "heights_over_the_clean_slab's_highest_atom_but_H_ang": [2.14, 2.15, 2.03, 4.17, 2.06, 4.27], "largest_move_of_a_slab_atom_but_H_ang": 0.18, "atoms'_Hirshfeld_moments_muB": [0.0, 0.0, 0.0, 0.0, 0.0, 0.0], "moment_of_the_cell_muB": 0.0, "work_function_eV": 4.21, "binding_within_the_cluster_lifted_off_and_frozen_eV": 11.56, "binding_of_that_frozen_cluster_to_the_slab_eV": 9.45, "distance_to_its_periodic_image_ang": 6.9, "atoms_from_its_middle_ang": ["Al -0.68 1.23 -0.66", "Al 0.73 -1.25 -0.65", "Al 2.16 1.18 -0.77", "Al 1.03 0.58 1.37", "Al -2.16 -1.09 -0.75", "Al -1.08 -0.65 1.47"], "nearest_slab_atoms_ang": ["H 3.56 2.01 -1.77", "H -3.95 -0.79 -1.54", "H -2.04 -2.83 -1.72", "H -1.87 2.62 -1.49", "H 1.33 -2.99 -1.49", "H -0.58 -0.37 -1.95", "H 2.87 -0.72 -1.50", "H 0.84 2.74 -1.51", "Ru -3.31 -1.94 -2.71", "Ru -0.58 2.74 -2.63", "Ru 3.48 0.39 -2.74", "Ru 2.12 -1.95 -2.62", "Ru 2.13 2.75 -2.74", "Ru 0.80 0.41 -2.83", "Ru -1.95 0.44 -2.84", "Ru -0.57 -1.98 -2.79", "H -4.59 -2.79 -1.75", "H 4.84 -0.21 -1.77", "H 2.20 4.29 -1.78", "H -0.57 4.33 -1.76", "H 3.49 -2.74 -1.75"]}, "reacted": {"shape": "planar", "distances_between_neighbours_ang": [2.58, 2.59, 2.63, 2.65, 2.7], "each_atom's_nearest_in_the_slab_ang": ["H 1.94, H 1.97, Ru 2.62, Ru 2.67, Ru 2.69", "Ru 2.60, Ru 2.61, Ru 2.69, H 2.71, H 2.98", "H 2.12, H 2.23, H 2.36, Ru 2.48, Ru 2.60, Ru 2.61", "H 1.75, Ru 2.52, Ru 2.52, Ru 2.58", "H 1.77, Ru 2.54, Ru 2.54, Ru 2.67", "H 1.71, H 1.75, Ru 2.48, Ru 2.54, Ru 2.58"], "heights_over_the_clean_slab's_highest_atom_but_H_ang": [2.15, 2.15, 2.05, 2.01, 2.09, 1.99], "slab_bonds_parted": {"H–Ru": 14}, "largest_move_of_a_slab_atom_but_H_ang": 0.16, "bader_charge_e": 7.0, "atoms'_Hirshfeld_moments_muB": [0.0, 0.0, 0.0, 0.0, 0.0, 0.0], "moment_of_the_cell_muB": 0.0, "work_function_eV": 4.36, "distance_to_its_periodic_image_ang": 4.7, "atoms_from_its_middle_ang": ["Al -1.73 1.10 0.07", "Al -0.51 -1.26 0.08", "Al -1.74 3.80 -0.02", "Al 3.57 1.02 -0.06", "Al 2.12 -1.12 0.02", "Al -1.70 -3.54 -0.08"], "nearest_slab_atoms_ang": ["H -3.09 -4.51 -0.28", "H -0.44 -4.73 -0.35", "H 3.46 2.75 -0.31", "H 3.57 -2.10 -0.26", "H -3.20 1.71 -1.05", "H -0.38 1.83 -1.15", "H 5.32 1.69 -0.92", "H -1.74 5.67 -1.03", "H 1.54 1.31 -0.94", "H -3.83 3.81 -0.79", "H 0.49 3.85 -0.81", "Ru -1.73 2.58 -2.17", "Ru -1.72 -2.06 -2.08", "Ru 2.30 0.27 -2.11", "Ru 5.02 0.28 -1.99", "Ru 0.94 -2.04 -2.04", "Ru -0.38 -4.45 -2.06", "Ru -3.08 -4.44 -2.06", "Ru 3.65 2.63 -2.07", "Ru -0.35 4.89 -1.92", "Ru -3.10 4.87 -1.98", "Ru -0.39 0.22 -2.07", "Ru -3.08 0.23 -2.00", "Ru 3.62 -2.07 -1.98", "H -2.98 -1.37 -1.03", "H 1.08 -3.51 -1.06", "H 4.95 -1.27 -1.08", "H -4.41 -0.08 -0.90", "H 0.48 6.00 -0.86"]}}, "lone_adatom": {"binding_against_the_free_atom_eV": {"r²SCAN+rVV10": 3.01, "RPBE": 2.34, "PBEsol": 3.1}, "in_r²SCAN+rVV10": {"each_atom's_nearest_in_the_slab_ang": ["H 1.96, H 1.96, H 1.96, Ru 2.59, Ru 2.59, Ru 2.59"], "heights_over_the_clean_slab's_highest_atom_but_H_ang": [2.09], "largest_move_of_a_slab_atom_but_H_ang": 0.07, "bader_charge_e": 1.29, "atoms'_Hirshfeld_moments_muB": [0.5], "moment_of_the_cell_muB": 0.1, "work_function_eV": 4.76}}, "free_atom's_unpaired_electrons": {"r²SCAN+rVV10": 1.0, "RPBE": 1.0, "PBEsol": 1.0}, "bulk_metal_cohesive_energy_eV": {"r²SCAN+rVV10": 3.74, "RPBE": 3.16, "PBEsol": 3.81}, "clean_slab_in_r²SCAN+rVV10": {"work_function_eV": 5.06}, "other_runs": "Those of the lone adatom, the clean slab and the other references are in this pair's record of two atoms, and each smaller cluster's in its own.", "notes_on_the_results": {"doubts": ["With 4, 5 and 6 Al a learned potential gave a lower structure that came too near its periodic image, such as an endless chain, so a larger cell may hold a lower and longer shape.", "With 2, 3, 4, 5 and 6 Al a reacted structure lies lower in r²SCAN+rVV10, so the intact ones that the energies use are only metastable."]}, "run_times": ["relaxations with a learned potential, and not DFT, 5 runs (86 atoms): 1 to 34 s each on one shared H100.", "search for a cluster's structures on the learned potential PET-MAD-S v1.6.0 (86 atoms): 776 s on 8 vCPUs (AMD EPYC).", "search for a cluster's structures on the learned potential PET-OMat-S v1.0.0 (86 atoms): 252 s on 8 vCPUs (Intel Xeon).", "r²SCAN+rVV10 points of a first look at a cluster, in the DFT code, 7 runs (86 atoms): 66 to 159 s each on 8 vCPUs (AMD EPYC, AMD EPYC 9755, Intel Xeon).", "r²SCAN+rVV10 points of a first look at a cluster (first steps chosen on PET-MAD-S v1.6.0, corrected to them), in the DFT code, 10 runs (86 atoms): 94 to 183 s each on 8 vCPUs (AMD EPYC, AMD EPYC 9755, Intel Xeon).", "r²SCAN+rVV10 points of a first look at a cluster (first steps chosen on PET-OMat-S v1.0.0, corrected to them), in the DFT code, 7 runs (86 atoms): 99 to 305 s each on 8 vCPUs (AMD EPYC 9755, Intel Xeon).", "r²SCAN+rVV10 points that relax a cluster (first steps chosen on PET-OMat-S v1.0.0, corrected to them), in the DFT code, 3 runs (86 atoms): 95 to 236 s each on 8 vCPUs (AMD EPYC 9755, Intel Xeon).", "r²SCAN+rVV10 points that relax a cluster (first steps chosen on PET-MAD-S v1.6.0, corrected to them), in the DFT code, 3 runs (86 atoms): 140 to 592 s each on 8 vCPUs (AMD EPYC 9755, Intel Xeon).", "r²SCAN+rVV10 points that relax a cluster, with the search for lower states (first steps chosen on PET-OMat-S v1.0.0, corrected to them), in the DFT code, 2 runs (86 atoms): 999 to 1,209 s each on 16 vCPUs (AMD EPYC, Intel Xeon).", "r²SCAN+rVV10 points that relax a cluster, with the search for lower states (first steps chosen on PET-MAD-S v1.6.0, corrected to them), in the DFT code (86 atoms): 2,638 s on 16 vCPUs (Intel Xeon).", "r²SCAN+rVV10 points that relax a cluster, with the search for lower states, in the DFT code (86 atoms): 935 s on 16 vCPUs (Intel Xeon).", "RPBE points that relax a cluster, with the search for lower states (first steps chosen on PET-OMat-S v1.0.0, corrected to them), in the DFT code, 2 runs (86 atoms): 440 to 997 s each on 16 vCPUs (Intel Xeon, Intel Xeon 6975P-C).", "PBEsol points that relax a cluster, with the search for lower states (first steps chosen on PET-OMat-S v1.0.0, corrected to them), in the DFT code, 2 runs (86 atoms): 480 to 630 s each on 16 vCPUs (AMD EPYC, AMD EPYC 9755).", "r²SCAN+rVV10 single points of a cluster lifted off its slab, with the search for lower states, in the DFT code, 2 runs (6 atoms): 136 to 401 s each on 8 vCPUs (Intel Xeon)."]}